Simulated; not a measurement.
{"property": "segregation of a dopant, solute or vacancy to a planar fault", "host": "CdSe", "host_structure": "wurtzite", "fault": "I2 stacking fault on (0 0 0 1)", "guest": "a vacancy of Se, neutral", "series": ["Guests on sites of Se at the I2 stacking fault on (0 0 0 1) in wurtzite CdSe"], "definition": "A segregation energy is that of the cell with the guest at a site, less that with it at the reference, 13.7 Å from the fault's middle. A negative one means that the fault binds the guest. The record is for this charge alone, which needn't be the stable one.", "method": "r²SCAN in VASP 6.6.1, with plane waves and PAW, in a fixed periodic cell of 192 sites, in which the faults lie 28 Å apart and the guest 15.1 Å from its images. The learned potential PET-MAD, which knows no charge, relaxed 15 starts, with the guest or its neighbours pushed off each site. r²SCAN relaxed every atom, from each ideal site and from a form off it, shaken and without symmetry. It took the PAW files Se and Cd, and our own optimiser moved the atoms. Any Bader charges are critic2's, on VASP's grid, and any moments are within the PAW spheres. The plane waves had a cutoff of 350 eV, with Gaussian smearing of 0.01 eV, and energies are taken to zero width. The k-mesh was 2×2×1, shifted off Γ. Each final structure was run with and without spin, unless it had closed shells and a gap of over 0.4 eV, and the lower state kept. HSE06 and PBEsol repeated the main sites as single points on r²SCAN's structures, at 350 and 350 eV. The structures were scaled by 0.992 for PBEsol, which brings the pure host to that functional's own volume. HSE06 began from r²SCAN's spin, at the one k-point (¼, ¼, ¼) and with a coarser grid for the orbitals, and its energies add r²SCAN's change from those to its own mesh and grid. There is no spin–orbit coupling, and no vibration or temperature. Neighbours are listed out to 3.24 Å, or to 1.22 times the nearest one's distance if that is more. The clean fault's and the perfect crystal's values are from smaller cells, with their own meshes and cutoffs.", "known_errors": "No segregation energy has been checked against a measurement. Wider or longer cells moved ten guests' energies by 0.003 eV (3%) on average, and at most by 0.019. A search with about three times the starts, and harder shakes, changed one of 32 cases drawn at random by over 0.01 eV: an interstitial H, by 0.08. None of those guests had a lone pair. Any checks and tests that are quoted were made in another program, our DFT code, on like cells. On 33 cases in semiconductors, the two programs' segregation energies differed on average by 0.005 eV (2%) in r²SCAN and 0.004 (2%) in HSE06, and at most by 0.04 of 1.5 eV.", "segregation_energy_on_the_site_nearest_the_fault's_middle_eV": {"r2SCAN": 0.021, "HSE06": 0.028, "PBEsol": 0.028}, "agreement": "The methods agree on the sign. They span 0.007, or 27% of their mean size.", "lowest_site_near_the_fault": {"height_ang": -3.98, "segregation_energy_eV": {"r2SCAN": -0.006, "HSE06": -0.001, "PBEsol": -0.006}}, "sites": [{"height_ang": -0.44, "segregation_energy_eV": {"r2SCAN": 0.021, "HSE06": 0.028, "PBEsol": 0.028}, "r2SCAN": {"without_the_guest": {"stacking": "cubic", "neighbours_ang": "4 Cd at 2.660"}, "neighbours_ang": "2 Cd at 1.979, 1 Cd at 1.986", "gap_on_a_mesh_that_misses_the_band_edges_eV": 1.72}}, {"height_ang": 3.1, "segregation_energy_eV": {"r2SCAN": 0.025, "HSE06": 0.031, "PBEsol": 0.033}, "r2SCAN": {"without_the_guest": {"stacking": "cubic", "neighbours_ang": "4 Cd at 2.662"}, "neighbours_ang": "1 Cd at 1.966, 2 Cd at 1.997", "gap_on_a_mesh_that_misses_the_band_edges_eV": 1.73}}, {"height_ang": -3.98, "segregation_energy_eV": {"r2SCAN": -0.006, "HSE06": -0.001, "PBEsol": -0.006}, "r2SCAN": {"without_the_guest": {"stacking": "hexagonal", "neighbours_ang": "3 Cd at 2.658, 1 Cd at 2.664"}, "neighbours_ang": "2 Cd at 1.984, 1 Cd at 1.991", "gap_on_a_mesh_that_misses_the_band_edges_eV": 1.72}}, {"height_ang": -11.07, "segregation_energy_eV": {"r2SCAN": 0.0}, "r2SCAN": {"without_the_guest": {"stacking": "hexagonal", "neighbours_ang": "4 Cd at 2.661"}, "neighbours_ang": "1 Cd at 1.982, 1 Cd at 1.996, 1 Cd at 2.004", "gap_on_a_mesh_that_misses_the_band_edges_eV": 1.72}}, {"height_ang": 13.74, "role": "the reference", "stands_at_eV": 0.0, "r2SCAN": {"without_the_guest": {"stacking": "hexagonal", "neighbours_ang": "4 Cd at 2.661"}, "neighbours_ang": "1 Cd at 1.972, 2 Cd at 1.995", "gap_on_a_mesh_that_misses_the_band_edges_eV": 1.72}}], "relaxation_volume_at_the_reference_from_the_cell's_pressure_r2SCAN_ang3": -35.1, "clean_fault_r2SCAN": {"energy_mJ_per_m2": 1.7, "expansion_along_the_normal_ang": 0.0, "volume_for_each_site_ang3": 29.0}, "perfect_crystal_r2SCAN": {"space_group": "P6_3mc (186)", "unstrained_cell_to_which_the_indices_refer": {"a_ang": 4.347, "b_ang": 4.347, "c_ang": 7.089, "alpha": 90.0, "beta": 90.0, "gamma": 120.0}, "bulk_modulus_at_fixed_shape_and_sites_GPa": 52, "unstrained_gap_on_its_own_denser_mesh_eV": 1.08}, "structures_r2SCAN": {"about": "The atoms are those nearest the guest, in Å from it, with z along the fault's normal.", "cell_ang": [[13.04, -7.529, 0.0], [0.0, 15.057, 0.0], [-2.173, -1.255, 28.355]], "at_a_height_of_-0.44_ang": ["Cd -0.003 0.193 -1.968", "Cd 1.564 1.072 0.572", "Cd -1.570 1.073 0.573", "Cd 0.001 -3.098 1.063", "Se 2.007 -1.129 -3.362", "Se -2.010 -1.129 -3.362", "Se 2.087 1.187 3.301", "Se -2.086 1.187 3.304", "Se 4.105 0.045 0.036", "Se -4.107 0.044 0.036", "Se 2.131 3.686 -0.004", "Se -2.131 3.688 -0.003", "Se -0.001 2.479 -3.465", "Se 0.001 -2.546 3.592", "Se -2.233 -3.815 -0.020", "Se 2.234 -3.815 -0.021"], "at_the_reference": ["Cd -0.003 -0.253 -1.956", "Cd 1.572 -1.091 0.562", "Cd -1.573 -1.093 0.562", "Cd 0.001 3.097 1.082", "Se -0.002 2.238 -3.321", "Se -2.093 -1.183 3.299", "Se 2.097 -1.184 3.299", "Se 4.102 -0.037 0.035", "Se -4.103 -0.038 0.035", "Se 2.079 -1.249 -3.427", "Se -2.085 -1.249 -3.428", "Se 2.134 -3.704 -0.008", "Se -2.135 -3.705 -0.008", "Se 0.003 2.542 3.611", "Se -2.230 3.811 -0.014", "Se 2.230 3.812 -0.014", "Cd 0.002 -0.045 4.437"]}, "run_times": ["r²SCAN relaxation of the perfect crystal, in VASP (4 atoms): 225 s on 16 vCPUs (AMD EPYC).", "r²SCAN relaxation of a fault, with single points of it and of the perfect crystal, in VASP (16 atoms): 248 s on 32 vCPUs (AMD EPYC).", "a search of a guest's sites and forms on the learned potential PET-MAD (192 atoms): 53 s on 16 vCPUs (AMD EPYC).", "r²SCAN runs of the wide cell without a guest, in VASP, 2 runs (192 atoms): 1,198 to 6,526 s each on 32 vCPUs (AMD EPYC, Intel Xeon).", "r²SCAN relaxation and single point of a guest at one site, in VASP, 10 runs (191 atoms): 3,955 to 14,145 s each on 32 vCPUs (AMD EPYC, Intel Xeon).", "HSE06 single points on r²SCAN's structures, in VASP, 4 runs (191 atoms): 6,811 to 10,894 s each on 32 vCPUs (AMD EPYC, Intel Xeon).", "PBEsol search for the perfect crystal's volume, in VASP (4 atoms): 29 s on 16 vCPUs (Intel Xeon).", "PBEsol single points on r²SCAN's structures, in VASP, 4 runs (191 atoms): 627 to 1,142 s each on 32 vCPUs (AMD EPYC, Intel Xeon)."]}